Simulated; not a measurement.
{"formula": "Sr8Si11", "space_group": "Imm2", "property": "orbital make-up of the electronic states", "method": {"name": "r²SCAN, with Löwdin's projections of the states", "program": "our DFT code", "known_error": "In our tests on 61 crystals, our DFT code and VASP agreed within 0.05 eV on a centre and 1 point on a share nine times in ten, but another choice of orbitals often changes a share by 10 to 60% of itself, and typically moves a centre by 0.1 eV, or by 0.3 for an early metal's d and 0.7 for a metal's p."}, "notes": ["Our DFT code projects the states on free atoms' orbitals, made orthogonal by Löwdin's method, and our own script averages over energy, so counts and shares are approximate.", "A shell's centre is the mean energy of the middle 80% of its filled states, over all its element's atoms, and its marks are the means around their 10% and 90% points. Its count includes its share of the bonds, so a formally empty shell has one too.", "Energies are from the Fermi level, and states are counted down to −17 eV. A shell may have gaps between its marks, so its centre is a mean and needn't be a level. Weight in a distant band can pull a mark far out, and the centre too.", "Densities of states are of both spins, and are converged to about 5%, except beside narrow peaks and in dips. Those at the Fermi level are averaged over about 0.1 eV, so beside a steep edge they take in its tail.", "The rest of the states lies in shells that aren't named, such as most elements' outer s, or in no orbital, as between the atoms. Most metals' empty p shells aren't projected on, so their neighbours' counts and shares take in part of that weight.", "The empty d shell of Sr is projected on for the shares, and not for the counts.", "The d shell of Sr is wide enough to take in part of the neighbours' states, so its weight at the Fermi level can be too high."], "values": {"filled_shells": {"Si 3p": {"electrons_per_atom": 3.4, "centre_eV": -2.94, "lower_mark_eV": -7.0, "upper_mark_eV": -0.9}}, "states_at_the_fermi_level_per_eV_per_atom": 0.47, "mean_states_per_eV_per_atom_in_ranges_from_the_fermi_level": {"−1.5 to 0 eV": 0.37, "−0.3 to 0 eV": 0.32, "0 to 0.3 eV": 0.45, "0 to 1.5 eV": 0.48}, "shares_at_the_fermi_level_percent": {"Sr 4d": 47, "Si 3p": 40, "the rest": 14}, "states_at_the_fermi_level_per_eV_per_atom_of_its_element": {"Sr 4d": 0.52, "Si 3p": 0.32}}, "structure": {"cell": {"a": 4.712, "b": 8.139, "c": 25.536}, "sites": [["Sr", "2a", 0, 0, 0], ["Sr", "2a", 0, 0, 0.2683], ["Sr", "2b", 0, 0.5, -0.0006], ["Sr", "2b", 0, 0.5, 0.2703], ["Sr", "4d", 0, 0.2471, 0.1396], ["Sr", "4d", 0, 0.249, 0.8677], ["Si", "2a", 0, 0, 0.4002], ["Si", "2a", 0, 0, 0.5879], ["Si", "2a", 0, 0, 0.6826], ["Si", "2b", 0, 0.5, 0.4049], ["Si", "2b", 0, 0.5, 0.6824], ["Si", "4d", 0, 0.244, 0.4551], ["Si", "4d", 0, 0.2505, 0.7368], ["Si", "4d", 0, 0.2608, 0.5484]], "relaxed_in": "r²SCAN", "starting_structure": "a guess, made by putting other elements into another crystal's structure, and relaxing or resizing it with learned potentials"}, "ground_state": {"method": "r²SCAN", "program": "our DFT code", "energy_above_hull_meV_per_atom": 27, "magnetic_order": "none"}, "notes_on_the_results": {"notes": ["Within 1.5 eV of the Fermi level the density of states, per eV and atom and averaged over about 0.1 eV, is highest (0.63) at +0.60 eV. Within 1.5 eV of the Fermi level it is lowest (0.26) at −0.45 eV."]}, "run_times": {"this_property": ["Our DFT code, r²SCAN single point with density of states, 2 runs (19 atoms, 8×8×8 k-mesh, 14×14×14 k-mesh for the density of states): 5.4 to 5.6 min each on 16 vCPUs (AMD EPYC).", "Of these, the runs added for the analysis of the shells (methods run: r²SCAN) used 90 vCPU-minutes.", "Of these, the runs added for the analysis of the Fermi level (methods run: r²SCAN) used 87 vCPU-minutes.", "A calculation may also rest on runs that weren't added for it."]}}